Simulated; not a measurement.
{"series": "Pairs of Zr on a site of La with a defect between the sites in hexagonal La2O3, at the charge +2", "what_changes": "the partner", "about": "These values are gathered from the members' own records, and the series may have further members that aren't given here. A pair of members is compared in the methods that have both. The methods disagree on it if two put it in opposite orders, each by more than any stated margin, and it's otherwise too close to tell if one is within that margin. Signs are counted likewise. A percentage is null where the mean size is within the margin. Agreement between methods doesn't show that they're right.", "quantities": [{"quantity": "the relaxation volume with the Fermi level tied to the conduction band's edge, in Å³", "methods_and_checks": ["Plane-wave PAW DFT, from supercells' stresses, with each method on its own lattice. Against measurements, and as a share of their mean size, HSE06 missed the volumes of 12 dopants in Si, Ge, GaAs and diamond by 20% on average, the pressure shifts of 16 levels in Si, Ge, GaAs and InP by 19%, and the traceless dipoles of 6 defects in Si and diamond by 26%, with every clear sign right. Most of those levels' shifts are largely the band's own. No other host was checked, and so no oxide or nitride."], "members": [{"member": "an interstitial H", "HSE06": 5.1, "DD-r²SCAN": 3.4, "r²SCAN": 3.7}, {"member": "an interstitial O", "HSE06": 8.6, "DD-r²SCAN": 7.0, "r²SCAN": 6.7}], "agreement": {"margin": 0.7, "all methods": {"on_each_member's_sign": {"agree": 2, "disagree": 0}, "on_each_pair's_order": {"agree": 1, "disagree": 0}}, "DD-r²SCAN against HSE06": {"on_each_member's_sign": {"agree": 2, "disagree": 0}, "on_each_pair's_order": {"agree": 1, "disagree": 0}, "mean_difference": -1.65, "mean_absolute_difference_as_percent_of_the_mean_size": 24.1, "mean_absolute_difference_in_changes_between_members_as_percent_of_their_mean_size": 2.9}, "r²SCAN against HSE06": {"on_each_member's_sign": {"agree": 2, "disagree": 0}, "on_each_pair's_order": {"agree": 1, "disagree": 0}, "mean_difference": -1.65, "mean_absolute_difference_as_percent_of_the_mean_size": 24.1, "mean_absolute_difference_in_changes_between_members_as_percent_of_their_mean_size": 14.3}}}]}